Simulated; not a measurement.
{"formula": "K2VAs2", "space_group": "Ibam", "property": "effective masses", "method": {"name": "r²SCAN+rVV10 without spin–orbit coupling or phonons, as the bare bands' conductivity masses, averaged over each edge's carriers at 300 K", "program": "The DFT code and BoltzTraP2 26.3.1", "known_error": "We have no test on magnets, whose masses depend strongly on the functional."}, "notes": ["A carrier's mass is the harmonic mean over directions.", "The distance to the next band is the least at one k-point, among the states within 0.1 eV of the edge.", "The moments are held in their order, which a real crystal may have lost at 300 K. Another order, even of nearly the same energy, can halve or double a heavy mass.", "Values are capped at 50 mₑ. A heavier mass is only rough, and the interpolation's noise can make it far too light.", "The remaining notes are on the crystal's structure and ground state.", "r²SCAN+rVV10 can choose the wrong magnetic order, or give one to a crystal that really has none."], "caution": "Some of these results are doubtful; see the notes after them.", "structure": {"cell": {"a": 7.125, "b": 13.334, "c": 6.178}, "sites": [["K", "8j", 0.1563, 0.3484, 0], ["V", "4a", 0, 0, 0.25], ["As", "8j", 0.1835, 0.0981, 0]], "relaxed_in": "r²SCAN+rVV10", "starting_structure": "a guess, made by putting other elements into another crystal's structure, and relaxing or resizing it with learned potentials"}, "values": {"electron_mass_mₑ": 0.31, "electron_masses_by_direction_mₑ": {"along c": 0.11, "along b": 3.8, "along a": 13}, "electron_density_of_states_mass_mₑ": 1.2, "effective_density_of_conduction_states_at_300_K_per_cm3": 3.5e+19, "distance_to_the_next_conduction_band_of_its_spin_eV": 0.7, "hole_mass_mₑ": 0.33, "hole_masses_by_direction_mₑ": {"along c": 0.11, "along b": "over 50", "along a": "over 50"}, "hole_density_of_states_mass_mₑ": 2.8, "effective_density_of_valence_states_at_300_K_per_cm3": 1.2e+20, "distance_to_the_next_valence_band_of_its_spin_eV": 0.1}, "ground_state": {"method": "r²SCAN+rVV10", "program": "dft", "energy_above_hull_meV_per_atom": 0, "magnetic_order": "antiferromagnetic"}, "notes_on_the_results": {"notes": ["Holes: 0.11 mₑ along c, 240 along b and 570 along a, with a harmonic mean of 0.33. Their density-of-states mass, with all bands and valleys, is 2.82 mₑ. At the edge's own wavevector, the next band of its spin lies 0.27 eV lower. Among the states within 0.1 eV of the edge, that vertical distance falls to about 0.10 eV.", "The gap of these bands, 0.24 eV, is well under HSE06's, 0.87, but HSE06 can overstate the gaps of such compounds, so either may be the nearer.", "The real crystal may be a metal, without these band edges.", "The magnetic cell is twice as large as the crystal's primitive cell. That folds the bands, so the next band can be the same one, brought from another wavevector.", "The remaining notes are on the crystal's structure and ground state.", "Calculated moments can open a gap as narrow as this crystal's in one that is really a metal, as r²SCAN's do in TaSe₂, though a real gap may also be wider."]}, "run_times": {"this_property": ["r²SCAN+rVV10 single point with band energies, 6 runs (20 atoms, 64 k-points, spin-polarised): from 42 s (bands at 36 k-points) to 2.0 min (bands at 320 k-points) on 16 vCPUs, summing to 8.0 min.", "BoltzTraP2, band interpolation and Boltzmann transport (20 atoms, 8 bands, 688 irreducible k-points): 30 s on 4 vCPUs (Intel Xeon).", "Together these used 2.2 vCPU-hours."]}}